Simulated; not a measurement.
{"material": "Ia-3 Y₂O₃(110) on Pm-3m CsPbBr₃(110)", "family": "junctions of semiconductors and insulators", "design": {"substrate": "CsPbBr3 Pm-3m", "film": "Y2O3", "fit": 1}, "method": "One abrupt interface between two stoichiometric slabs in vacuum, at 0 K, with the film strained to the substrate. Indices are on the axes of each space group's standard setting. Each crystal was relaxed beforehand in r²SCAN+rVV10 in VASP. The learned potential PET-MAD ranked its faces and endings, and with D3 chose the arrangement, and but for magnetic metals and some other magnets set the film's thinning and inner displacements and each slab's far face, which DFT holds as they are. r²SCAN+rVV10 in our DFT code (PAW, 480 eV, dipole correction) relaxed up to 6 Å on each side of the interface, and the same atoms of each slab alone, for up to three pairs of endings. The values are those of the pair with the highest work of separation less the cost of its two cuts, which is the potential's less what the bare slabs gain in DFT. Band edges are those of the unstrained bulk crystals in HSE06, plus any spin–orbit shift, lined up by the atoms' potentials in each slab's middle, and followed to the interface along any field there. The spin–orbit shifts of CsPbBr₃ are HSE06's own, on that build. They're how far the whole zone's edges move, against the mean potential, when the coupling is turned on. The spin–orbit shifts of Y₂O₃ are from r²SCAN in VASP.", "check_against_measurements": {"summary": "The valence offsets were compared with published measurements on 103 pairs, whatever face was measured, and the conduction offsets on 40, many of them derived from measured gaps. They were 0.91 and 0.93 eV off (root mean square). Half of the valence offsets were within 0.38 eV, but 19 missed by over 1 eV, and the worst by 3.9 eV. Sorted afterwards, those with a face that is said to be made neutral by a partly filled plane, or with a warning of a field, did no better than predicting no change, and those with a gap of over 6 eV were about 1.2 eV off. The work and the dipole are unchecked. About a fifth of the library was added after this comparison: most of its magnets, ordered alloys and semimetals, every crystal of over 24 atoms, and those with Pr, Nd or a noble gas.", "properties": {"valence offset": {"bar": "missed, with a mean error in a change of 0.92 eV, against a bar of 0.35 and 1.76 for predicting no change", "least_change_taken_as_resolved": "0.95 eV"}, "conduction offset": {"bar": "missed, with a mean error in a change of 0.70 eV, against a bar of 0.35 and 1.42 for predicting no change", "least_change_taken_as_resolved": "0.95 eV"}}}, "warnings": ["Only those faces of Y₂O₃ that have small cells were tried, so it may have one of lower energy.", "Nothing tests how far the two crystals would react in time, or whether this interface could be grown. Other faces, endings or oxygen contents can give very different values."], "caution": "Some of these results are doubtful; see the notes after them.", "substrate": {"formula": "CsPbBr3", "space_group": "Pm-3m", "lattice_lengths_A": [5.88, 5.88, 5.88], "face": "(110)", "cells_in_the_ending": 1, "outer_planes_before_relaxing": "Br, CsPbBr at 2.1 Å (the cut goes through a plane of Br₂, and leaves it partly filled, with Br)", "on_the_relaxed_bare_face": "each element's outermost atom lies at a depth of 0.0 Å for Br, 1.2 Å for Pb and 1.8 Å for Cs", "hse06_gap_eV": 0.8, "r2scan_rvv10_gap_without_spin_orbit_coupling_eV": 1.89, "spin_orbit_coupling_included": true, "bare_ionisation_energy_eV": 5.34, "bare_electron_affinity_eV": 4.54}, "film": {"formula": "Y2O3", "space_group": "Ia-3", "lattice_lengths_A": [10.585, 10.585, 10.585], "face": "(110)", "cells_in_the_ending": 1, "outer_planes_before_relaxing": "Y₃O₃, YO₃ at 0.4 Å, YO₃ at 1.9 Å, Y₃O₂ at 2.2 Å", "on_the_relaxed_bare_face": "each element's outermost atom lies at a depth of 0.0 Å for O and 0.0 Å for Y", "note": "The lattice lengths are the unstrained crystal's, and the bare levels the strained film's.", "hse06_gap_eV": 5.68, "r2scan_rvv10_gap_without_spin_orbit_coupling_eV": 4.61, "spin_orbit_coupling_included": true, "bare_ionisation_energy_eV": 5.86, "bare_electron_affinity_eV": 0.18}, "fit": "2 cells of Y₂O₃(110) on 3 of CsPbBr₃(110), with [001] along [1-11], in 146.7 Å² and 275 atoms; the film is strained by −3.8% and −3.8% in the plane and +3.6% along its normal", "values": {"valence_offset_eV": -2.54, "conduction_offset_eV": 2.34, "work_of_separation_J_per_m2": 0.69, "shortest_distance_across_A": 2.24, "interface_dipole_eV": -2.02, "alignment": "straddling (type I), with the lower conduction edge in CsPbBr₃ and the higher valence edge in CsPbBr₃"}, "standard_errors": {}, "definitions": {"valence_offset_eV": "The film's valence edge less the substrate's.", "conduction_offset_eV": "The film's conduction edge less the substrate's.", "work_of_separation_J_per_m2": "The energy to part the interface into two relaxed slabs, with the film still strained.", "shortest_distance_across_A": "The shortest distance between an atom of the substrate and one of the film.", "interface_dipole_eV": "How far joining raises the film's levels against the substrate's, from where a common vacuum level puts them."}, "search": ["the learned potential PET-MAD, with D3's dispersion, relaxed 64 placings of 2 pairs of endings, and has a work of separation of 0.71 J/m² for this one", "CsPbBr₃ ends, before relaxing and in one cell of its face, in Br, CsPbBr at 2.1 Å (the cut goes through a plane of Br₂, and leaves it partly filled, with Br)", "Y₂O₃ ends, before relaxing and in one cell of its face, in Y₃O₃, YO₃ at 0.4 Å, YO₃ at 1.9 Å, Y₃O₂ at 2.2 Å"], "other_endings": ["in the same DFT with Y₂O₃ ending in YO₃, Y₃O₂ at 0.4 Å, O at 0.6 Å, Y₃O₃ at 2.1 Å, which ranks 0.07 J/m² behind: valence offset −2.15 eV, conduction offset +2.73 eV, dipole −1.44 eV and work of separation 0.62 J/m², with a bare ionisation energy of 6.05 eV for Y₂O₃ and O–Pb nearest across (its joined cell's furthest atom, of Pb, moved 2.31 Å; less sure, for a rearranged joined cell, the start of a reaction or of mixing and a slab that may have changed form)"], "bonding": "shortest distance across 2.24 Å (O–Pb, the film's atom first); contacts within 1.17 times their covalent radii and 0.7 Å of both atoms' shortest: O–Pb 2.7 per nm² at 2.24–2.29 Å, Y–Br 4.1 per nm² at 2.82–3.18 Å", "structure": {"cell_A": [[5.88, 8.316, 0.0], [-11.761, 8.316, 0.0], [0.0, 0.0, 53.76]], "symbols": "Br Cs Pb Br Br Br Cs Pb Br Br Br Cs Pb Br Br Br Cs Pb Br Br Br Cs Pb Br Br Br Cs Pb Br Br Br Cs Pb Br Br Br Cs Pb Br Br Br Cs Pb Br Br Br Cs Pb Br Br Br Cs Pb Br Br Br Cs Pb Br Br Br Cs Pb Br Br Br Cs Pb Br Br Br Cs Pb Br Br O Y O O Y Y O O Y O Y O O O Y Y O O O Y O Y O O Y Y O O Y O Y O O O Y Y O O O Y O Y O O Y Y O O Y O Y O O O Y Y O O O Y O Y O O Y Y O O Y O Y O O O Y Y O O O Y O Y O O Y Y O O Y O Y O O O Y Y O O O Y O Y O O Y Y O O Y O Y O O O Y Y O O O Y O Y O O Y Y O O Y O Y O O O Y Y O O O Y O Y O O Y Y O O Y O Y O O O Y Y O O O Y O Y O O Y Y O O Y O Y O O O Y Y O O O Y O Y O O Y Y O O Y O Y O O O Y Y O O O Y", "substrate_atoms": 75, "positions_from_the_learned_potential_A": [[-8.82, 7.05, 7.13], [-5.88, 8.3, 8.91], [-2.95, 12.86, 8.34], [-5.88, 12.61, 8.74], [-2.95, 10.2, 10.33], [-2.94, 14.1, 10.88], [-5.88, 12.47, 12.61], [-2.94, 8.32, 12.61], [-5.88, 8.32, 12.61], [-8.82, 6.24, 14.69], [-2.94, 10.4, 14.69], [-5.88, 8.32, 16.77], [-2.94, 12.47, 16.77], [-5.88, 12.47, 16.77], [-2.94, 10.4, 18.85], [-8.82, 6.24, 18.85], [-5.88, 12.47, 20.93], [-2.94, 8.32, 20.93], [-5.88, 8.32, 20.93], [-8.92, 6.32, 23.05], [-2.94, 10.6, 22.77], [-5.75, 8.78, 24.44], [-3.24, 13.08, 27.11], [-6.32, 12.24, 25.78], [-8.62, 9.15, 26.57], [2.94, 7.05, 7.13], [-5.88, 16.62, 8.91], [2.93, 4.54, 8.34], [-0.0, 4.3, 8.74], [-8.83, 10.2, 10.33], [2.94, 5.79, 10.88], [-0.0, 4.16, 12.61], [-8.82, 8.32, 12.61], [0.0, 0.0, 12.61], [2.94, 6.24, 14.69], [-8.82, 10.4, 14.69], [0.0, 0.0, 16.77], [2.94, 4.16, 16.77], [-0.0, 4.16, 16.77], [-8.82, 10.4, 18.85], [2.94, 6.24, 18.85], [-0.0, 4.16, 20.93], [-8.82, 8.32, 20.93], [0.0, 0.0, 20.93], [2.97, 5.92, 22.99], [-9.01, 10.58, 23.05], [-5.79, 16.42, 24.65], [2.68, 4.2, 25.21], [-0.51, 5.96, 26.4], [2.95, 7.06, 26.5], [-2.94, 7.05, 7.13], [-0.0, 8.3, 8.91], [-2.95, 4.54, 8.34], [-5.88, 4.3, 8.74], [2.93, 10.2, 10.33], [-2.94, 5.79, 10.88], [-5.88, 4.16, 12.61], [2.94, 8.32, 12.61], [-0.0, 8.32, 12.61], [-2.94, 6.24, 14.69], [-2.94, 2.08, 14.69], [-0.0, 8.32, 16.77], [-2.94, 4.16, 16.77], [-5.88, 4.16, 16.77], [-2.94, 2.08, 18.85], [-2.94, 6.24, 18.85], [-5.88, 4.16, 20.93], [2.94, 8.32, 20.93], [-0.0, 8.32, 20.93], [-2.89, 6.45, 23.22], [-2.74, 2.06, 23.0], [0.17, 8.83, 24.34], [-3.09, 6.95, 26.89], [-6.08, 5.57, 25.94], [-2.03, 10.5, 26.55], [-3.69, 8.83, 46.63], [-8.51, 10.8, 46.5], [-6.35, 11.04, 46.58], [-4.02, 14.74, 46.46], [-5.81, 8.8, 46.29], [-2.85, 13.03, 46.22], [-1.81, 11.15, 46.45], [3.43, 6.63, 46.08], [-3.13, 6.85, 46.06], [-8.06, 8.83, 46.02], [-3.01, 9.98, 44.89], [-7.81, 5.68, 44.57], [-8.34, 11.7, 44.55], [-3.87, 12.07, 44.6], [-6.03, 11.64, 44.46], [-0.15, 7.55, 44.51], [-6.35, 13.79, 44.28], [-5.2, 9.51, 44.31], [-2.28, 8.0, 44.32], [3.17, 5.61, 44.16], [0.72, 8.79, 42.84], [-2.77, 12.8, 42.75], [-2.2, 10.58, 42.76], [-5.09, 7.02, 42.56], [-2.9, 6.75, 42.5], [-8.78, 10.88, 42.49], [-3.66, 14.76, 42.45], [-6.54, 11.19, 42.27], [-5.97, 8.97, 42.24], [2.28, 4.66, 42.17], [-0.13, 7.88, 40.85], [-6.48, 13.79, 40.72], [-3.52, 12.28, 40.71], [-2.39, 7.99, 40.69], [-2.68, 10.16, 40.57], [3.14, 5.92, 40.57], [-4.83, 9.71, 40.45], [-0.4, 10.07, 40.43], [-6.82, 7.79, 40.41], [-5.68, 11.81, 40.29], [-6.58, 4.7, 38.95], [-5.65, 14.98, 38.9], [-0.42, 6.85, 38.86], [-6.84, 10.78, 38.7], [-2.9, 12.97, 38.63], [-5.84, 8.81, 38.63], [-4.85, 6.85, 38.57], [-2.44, 10.76, 38.39], [-0.15, 10.95, 38.35], [-5.1, 12.92, 38.31], [2.82, 5.81, 36.97], [-4.87, 9.83, 36.85], [-2.46, 7.54, 36.83], [-6.86, 7.9, 36.81], [-0.18, 7.46, 36.69], [-6.01, 11.7, 36.69], [-0.48, 9.63, 36.57], [-2.28, 13.66, 36.55], [-8.14, 12.15, 36.53], [-2.74, 9.74, 36.41], [-5.15, 12.96, 35.07], [-5.71, 8.65, 35.03], [3.69, 6.43, 34.99], [-2.15, 11.17, 34.82], [-8.78, 10.89, 34.75], [-2.9, 6.73, 34.75], [-6.6, 10.6, 34.69], [-0.67, 7.03, 34.52], [-3.03, 13.12, 34.48], [-3.59, 8.82, 34.43], [-6.01, 12.06, 33.08], [-0.63, 9.62, 32.96], [-6.44, 8.11, 32.95], [-8.26, 12.17, 32.93], [3.2, 6.02, 32.82], [-2.75, 10.07, 32.81], [-7.78, 5.53, 32.64], [-6.25, 14.26, 32.67], [-3.89, 11.95, 32.63], [0.19, 7.65, 32.55], [-3.57, 8.78, 31.15], [-8.59, 10.86, 31.15], [-6.26, 11.01, 31.09], [-3.83, 15.0, 30.91], [-5.8, 8.81, 30.87], [-3.01, 12.96, 30.83], [-1.97, 11.02, 30.78], [3.5, 6.65, 30.69], [-3.11, 6.73, 30.53], [-7.99, 8.8, 30.58], [-3.08, 9.91, 29.2], [-8.0, 5.77, 28.83], [-8.33, 11.72, 29.13], [-3.92, 11.99, 28.93], [-6.14, 11.5, 28.88], [-0.04, 7.42, 29.03], [-6.32, 13.66, 29.06], [-5.18, 9.45, 28.86], [-2.17, 7.95, 28.71], [3.24, 5.51, 28.86], [5.13, 8.83, 46.63], [0.31, 10.8, 46.5], [-3.41, 2.72, 46.58], [-1.08, 6.43, 46.46], [3.01, 8.8, 46.29], [0.09, 4.71, 46.22], [1.13, 2.83, 46.45], [-5.39, 6.63, 46.08], [-6.07, 15.17, 46.06], [0.76, 8.83, 46.02], [-0.07, 1.66, 44.89], [1.01, 5.68, 44.57], [0.48, 11.7, 44.55], [-0.93, 3.75, 44.6], [-3.09, 3.32, 44.46], [-8.97, 7.55, 44.51], [-3.41, 5.48, 44.28], [3.62, 9.51, 44.31], [-11.1, 8.0, 44.32], [-5.65, 5.61, 44.16], [-8.1, 8.79, 42.84], [0.17, 4.48, 42.75], [0.74, 2.26, 42.76], [3.73, 7.02, 42.56], [-5.84, 15.07, 42.5], [0.04, 10.88, 42.49], [-0.72, 6.45, 42.45], [-3.6, 2.87, 42.27], [2.85, 8.97, 42.24], [-6.54, 4.66, 42.17], [-8.95, 7.88, 40.85], [-3.54, 5.47, 40.72], [-0.58, 3.96, 40.71], [-11.21, 7.99, 40.69], [0.26, 1.84, 40.57], [-5.68, 5.92, 40.57], [-1.89, 1.4, 40.45], [-9.22, 10.07, 40.43], [2.0, 7.79, 40.41], [-2.74, 3.5, 40.29], [2.24, 4.7, 38.95], [-2.71, 6.66, 38.9], [-9.25, 6.85, 38.86], [1.98, 10.78, 38.7], [0.04, 4.65, 38.63], [2.98, 8.81, 38.63], [3.97, 6.85, 38.57], [0.5, 2.45, 38.39], [-8.97, 10.95, 38.35], [-2.16, 4.6, 38.31], [-6.0, 5.81, 36.97], [-1.93, 1.51, 36.85], [-5.4, 15.86, 36.83], [1.96, 7.9, 36.81], [-9.0, 7.46, 36.69], [-3.07, 3.38, 36.69], [-9.3, 9.63, 36.57], [0.66, 5.34, 36.55], [-5.2, 3.83, 36.53], [0.2, 1.42, 36.41], [-2.21, 4.64, 35.07], [3.11, 8.65, 35.03], [-5.13, 6.43, 34.99], [0.79, 2.86, 34.82], [0.04, 10.89, 34.75], [-5.84, 15.05, 34.75], [2.22, 10.6, 34.69], [-9.49, 7.03, 34.52], [-0.09, 4.81, 34.48], [-0.65, 0.5, 34.43], [-3.06, 3.72, 33.09], [-9.41, 9.63, 32.98], [2.33, 8.14, 32.96], [-5.34, 3.83, 32.95], [-5.63, 5.98, 32.82], [0.2, 1.77, 32.83], [1.06, 5.58, 32.73], [-3.35, 5.92, 32.63], [-0.94, 3.63, 32.69], [-8.6, 7.66, 32.56], [-0.75, 0.61, 31.19], [0.18, 10.84, 31.16], [-3.42, 2.73, 31.11], [-0.97, 6.64, 30.9], [2.95, 8.82, 30.86], [0.06, 4.63, 30.87], [1.04, 2.66, 30.83], [-5.43, 6.54, 30.6], [-5.99, 15.16, 30.56], [0.74, 8.77, 30.5], [-0.25, 1.69, 29.29], [1.17, 5.74, 29.33], [0.47, 11.77, 29.19], [-1.12, 3.75, 29.28], [-3.16, 3.27, 28.98], [-8.97, 7.76, 29.03], [-3.59, 5.56, 28.57], [3.51, 9.58, 28.85], [-11.01, 8.15, 28.85], [-5.82, 5.43, 28.74]], "relaxed_positions_A": [[-8.82, 7.05, 7.13], [-5.88, 8.3, 8.91], [-2.95, 12.86, 8.34], [-5.88, 12.61, 8.74], [-2.95, 10.2, 10.33], [-2.94, 14.1, 10.88], [-5.88, 12.47, 12.61], [-2.94, 8.32, 12.61], [-5.88, 8.32, 12.61], [-8.82, 6.24, 14.69], [-2.94, 10.4, 14.69], [-5.88, 8.32, 16.77], [-2.94, 12.47, 16.77], [-5.88, 12.47, 16.77], [-2.94, 10.4, 18.85], [-8.82, 6.24, 18.85], [-5.88, 12.47, 20.93], [-2.94, 8.32, 20.93], [-5.88, 8.32, 20.93], [-8.92, 6.31, 23.04], [-2.93, 10.61, 22.78], [-5.77, 8.78, 24.41], [-3.25, 13.07, 27.1], [-6.32, 12.26, 25.78], [-8.63, 9.2, 26.57], [2.94, 7.05, 7.13], [-5.88, 16.62, 8.91], [2.93, 4.54, 8.34], [-0.0, 4.3, 8.74], [-8.83, 10.2, 10.33], [2.94, 5.79, 10.88], [0.0, 4.16, 12.61], [-8.82, 8.32, 12.61], [0.0, 0.0, 12.61], [2.94, 6.24, 14.69], [-8.82, 10.4, 14.69], [0.0, 0.0, 16.77], [2.94, 4.16, 16.77], [0.0, 4.16, 16.77], [-8.82, 10.4, 18.85], [2.94, 6.24, 18.85], [0.0, 4.16, 20.93], [-8.82, 8.32, 20.93], [0.0, 0.0, 20.93], [3.02, 5.9, 22.97], [-9.07, 10.58, 23.05], [-5.79, 16.36, 24.62], [2.67, 4.19, 25.2], [-0.55, 5.86, 26.41], [2.91, 7.09, 26.48], [-2.94, 7.05, 7.13], [-0.0, 8.3, 8.91], [-2.95, 4.54, 8.34], [-5.88, 4.3, 8.74], [2.93, 10.2, 10.33], [-2.94, 5.79, 10.88], [-5.88, 4.16, 12.61], [2.94, 8.32, 12.61], [0.0, 8.32, 12.61], [-2.94, 6.24, 14.69], [-2.94, 2.08, 14.69], [0.0, 8.32, 16.77], [-2.94, 4.16, 16.77], [-5.88, 4.16, 16.77], [-2.94, 2.08, 18.85], [-2.94, 6.24, 18.85], [-5.88, 4.16, 20.93], [2.94, 8.32, 20.93], [0.0, 8.32, 20.93], [-2.88, 6.47, 23.24], [-2.74, 2.03, 23.05], [0.12, 8.77, 24.33], [-3.1, 6.97, 26.87], [-6.06, 5.55, 25.91], [-2.0, 10.51, 26.57], [-3.69, 8.84, 46.61], [-8.51, 10.8, 46.48], [-6.35, 11.04, 46.56], [-4.02, 14.74, 46.44], [-5.81, 8.8, 46.28], [-2.85, 13.03, 46.2], [-1.81, 11.15, 46.43], [3.43, 6.63, 46.06], [-3.13, 6.85, 46.04], [-8.06, 8.83, 46.0], [-3.01, 9.98, 44.87], [-7.81, 5.68, 44.55], [-8.34, 11.7, 44.53], [-3.87, 12.07, 44.58], [-6.03, 11.64, 44.44], [-0.15, 7.55, 44.49], [-6.35, 13.79, 44.26], [-5.2, 9.52, 44.29], [-2.28, 8.0, 44.3], [3.16, 5.61, 44.14], [0.72, 8.79, 42.82], [-2.77, 12.8, 42.73], [-2.2, 10.58, 42.74], [-5.09, 7.02, 42.54], [-2.9, 6.75, 42.48], [-8.78, 10.88, 42.47], [-3.66, 14.76, 42.43], [-6.54, 11.19, 42.25], [-5.97, 8.98, 42.22], [2.28, 4.66, 42.15], [-0.13, 7.88, 40.83], [-6.48, 13.79, 40.7], [-3.52, 12.28, 40.69], [-2.39, 7.99, 40.67], [-2.69, 10.16, 40.55], [3.14, 5.93, 40.55], [-4.83, 9.72, 40.43], [-0.4, 10.07, 40.41], [-6.82, 7.79, 40.39], [-5.68, 11.81, 40.27], [-6.58, 4.7, 38.93], [-5.65, 14.98, 38.88], [-0.43, 6.86, 38.84], [-6.84, 10.78, 38.68], [-2.9, 12.97, 38.61], [-5.84, 8.81, 38.61], [-4.85, 6.85, 38.55], [-2.44, 10.77, 38.37], [-0.15, 10.96, 38.33], [-5.1, 12.92, 38.29], [2.82, 5.81, 36.95], [-4.87, 9.83, 36.83], [-2.46, 7.55, 36.81], [-6.86, 7.91, 36.79], [-0.18, 7.46, 36.67], [-6.01, 11.7, 36.67], [-0.48, 9.63, 36.55], [-2.28, 13.66, 36.53], [-8.15, 12.15, 36.52], [-2.74, 9.74, 36.39], [-5.16, 12.96, 35.05], [-5.72, 8.66, 35.01], [3.69, 6.43, 34.97], [-2.15, 11.17, 34.8], [-8.78, 10.89, 34.73], [-2.9, 6.73, 34.73], [-6.6, 10.61, 34.67], [-0.67, 7.03, 34.5], [-3.03, 13.12, 34.46], [-3.59, 8.82, 34.41], [-6.02, 12.06, 33.06], [-0.62, 9.62, 32.95], [-6.45, 8.1, 32.94], [-8.26, 12.17, 32.91], [3.21, 6.03, 32.8], [-2.75, 10.08, 32.79], [-7.78, 5.54, 32.62], [-6.25, 14.26, 32.66], [-3.89, 11.96, 32.62], [0.19, 7.65, 32.53], [-3.58, 8.78, 31.15], [-8.59, 10.85, 31.14], [-6.26, 11.0, 31.08], [-3.84, 14.99, 30.89], [-5.8, 8.8, 30.86], [-3.0, 12.96, 30.81], [-1.97, 11.02, 30.78], [3.5, 6.65, 30.66], [-3.1, 6.73, 30.51], [-8.0, 8.79, 30.55], [-3.09, 9.91, 29.2], [-8.0, 5.76, 28.82], [-8.33, 11.73, 29.12], [-3.92, 11.98, 28.93], [-6.15, 11.5, 28.87], [-0.04, 7.4, 29.01], [-6.32, 13.66, 29.05], [-5.18, 9.43, 28.84], [-2.16, 7.96, 28.7], [3.25, 5.51, 28.82], [5.13, 8.84, 46.61], [0.31, 10.8, 46.48], [-3.41, 2.72, 46.56], [-1.08, 6.43, 46.44], [3.01, 8.8, 46.28], [0.09, 4.71, 46.2], [1.13, 2.84, 46.43], [-5.39, 6.63, 46.06], [-6.07, 15.17, 46.04], [0.76, 8.83, 46.0], [-0.07, 1.67, 44.87], [1.01, 5.68, 44.55], [0.48, 11.7, 44.53], [-0.93, 3.75, 44.58], [-3.09, 3.33, 44.44], [-8.97, 7.55, 44.49], [-3.41, 5.48, 44.26], [3.62, 9.52, 44.29], [-11.1, 8.0, 44.3], [-5.66, 5.61, 44.14], [-8.1, 8.79, 42.82], [0.17, 4.49, 42.73], [0.74, 2.26, 42.74], [3.73, 7.02, 42.54], [-5.84, 15.07, 42.48], [0.04, 10.88, 42.47], [-0.72, 6.45, 42.43], [-3.6, 2.87, 42.25], [2.85, 8.98, 42.22], [-6.54, 4.66, 42.15], [-8.95, 7.88, 40.83], [-3.54, 5.47, 40.7], [-0.58, 3.97, 40.69], [-11.21, 7.99, 40.67], [0.25, 1.84, 40.55], [-5.68, 5.93, 40.55], [-1.89, 1.4, 40.43], [-9.22, 10.07, 40.41], [2.0, 7.79, 40.39], [-2.74, 3.5, 40.27], [2.24, 4.7, 38.93], [-2.71, 6.66, 38.88], [-9.25, 6.86, 38.84], [1.98, 10.78, 38.68], [0.04, 4.65, 38.61], [2.98, 8.81, 38.61], [3.97, 6.85, 38.55], [0.5, 2.45, 38.37], [-8.97, 10.96, 38.33], [-2.16, 4.6, 38.29], [-6.0, 5.81, 36.95], [-1.93, 1.52, 36.83], [-5.4, 15.86, 36.81], [1.96, 7.91, 36.79], [-9.0, 7.46, 36.67], [-3.07, 3.38, 36.67], [-9.3, 9.63, 36.55], [0.66, 5.34, 36.53], [-5.21, 3.83, 36.52], [0.2, 1.42, 36.39], [-2.22, 4.64, 35.05], [3.1, 8.66, 35.01], [-5.13, 6.43, 34.97], [0.79, 2.86, 34.8], [0.04, 10.89, 34.73], [-5.84, 15.05, 34.73], [2.22, 10.61, 34.67], [-9.49, 7.03, 34.5], [-0.09, 4.81, 34.46], [-0.65, 0.51, 34.41], [-3.06, 3.72, 33.07], [-9.4, 9.63, 32.96], [2.32, 8.14, 32.94], [-5.34, 3.83, 32.94], [-5.63, 5.98, 32.8], [0.21, 1.77, 32.8], [1.06, 5.58, 32.71], [-3.35, 5.92, 32.62], [-0.94, 3.63, 32.67], [-8.6, 7.66, 32.54], [-0.76, 0.62, 31.17], [0.18, 10.83, 31.15], [-3.43, 2.72, 31.1], [-0.97, 6.63, 30.88], [2.95, 8.83, 30.83], [0.07, 4.63, 30.86], [1.04, 2.66, 30.82], [-5.42, 6.55, 30.59], [-5.99, 15.17, 30.55], [0.73, 8.77, 30.48], [-0.25, 1.7, 29.27], [1.18, 5.75, 29.33], [0.47, 11.81, 29.2], [-1.14, 3.76, 29.3], [-3.16, 3.28, 28.96], [-8.99, 7.75, 29.0], [-3.59, 5.56, 28.56], [3.51, 9.59, 28.84], [-11.02, 8.16, 28.86], [-5.81, 5.45, 28.72]], "largest_force_eV_per_A": 0.042}, "notes_on_the_results": {"warnings": ["CsPbBr₃'s bare levels, and so the dipole, are those of its partly filled plane, and may be far from a real surface's. So may the line-up, where the crystals hardly bond.", "In the slab of Y₂O₃, the elements' potentials have shifted from the bulk's by amounts that differ by 0.33 eV, and their mean places its edges.", "The joined cell has rearranged, moving an atom of Br in CsPbBr₃ by 4.4 Å, and another search could end elsewhere.", "The crystals have begun to react or mix, and the values include that. These atoms have lost at least half of their shortest bonds to their own crystal, and are bonded to the other: 1 Br of CsPbBr₃ (from Pb to Y).", "In the joined cell, through much of the slab of CsPbBr₃, some distances between neighbours have changed by about 0.4 Å beyond any strain, so it may no longer have the structure that is named.", "The comparison with measurements had no search of the whole zone, and took every spin–orbit shift from r²SCAN, so it doesn't test how the edges of CsPbBr₃ are found here."]}, "run_times": ["structure search with the learned potential PET-MAD and D3 (275 atoms): 833 s on 16 vCPUs (AMD EPYC).", "r²SCAN+rVV10 potentials and edges of a bulk crystal in our DFT code, 2 runs (5 to 40 atoms): 4 to 9 s each on 16 vCPUs (AMD EPYC).", "HSE06 band edges of a bulk crystal in our DFT code (5 atoms): 9 s on 16 vCPUs (AMD EPYC).", "HSE06 band edges of a bulk crystal in our DFT code (40 atoms): 12 s on 60 vCPUs (AMD EPYC).", "r²SCAN+rVV10 relaxation of a slab in our DFT code, 5 runs (75 to 275 atoms): 74 to 1,025 s each on 16 vCPUs (AMD EPYC).", "r²SCAN+rVV10 single point of a slab in our DFT code, 5 runs (75 to 275 atoms): 60 to 779 s each on 16 vCPUs (AMD EPYC, Intel Xeon).", "HSE06 band edges of CsPbBr₃, at listed points and over the zone, in our DFT code (5 atoms): 12 s on 16 vCPUs (Intel Xeon).", "HSE06 band edges of CsPbBr₃ over the zone, without and with spin–orbit coupling, each started from r²SCAN, in our DFT code (5 atoms): 129 s on 16 vCPUs (Intel Xeon).", "HSE06 band edges of Y₂O₃, at listed points and over the zone, in our DFT code (40 atoms): 21 s on 16 vCPUs (AMD EPYC)."]}